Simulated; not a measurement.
{"property": "nucleation of a metal on a surface: a small cluster, flat against heaped", "metal": "Ru", "atoms": 6, "substrate": "bare α-MoO₃(010)", "series": ["Ru clusters on bare α-MoO₃(010), by the number of atoms", "Clusters of 6 atoms on bare α-MoO₃(010), by the metal", "Clusters of 6 Ru atoms, by the substrate"], "slab": "The slab was cut from the bulk crystal, with one double layer of octahedra, of which the lower Mo and two in three of their O are held. Its cell has 72 atoms. The face's indices are those of the setting Pbnm. The slab is one sheet. A metal can give electrons to this oxide's low empty band. Its energies would then depend more on the cell, the k-mesh and any self-trapping, which weren't tested here.", "method": "Plane-wave PAW DFT, with a dipole correction, a 2×2 k-mesh shifted off Γ and 0.03 eV of Gaussian smearing, from which the energies are extrapolated to none. r²SCAN+rVV10 (cutoff 570 eV) chose the structures. PBEsol (510 eV) and rev-vdW-DF2 (510 eV) relaxed those again wherever they give a value, with no wider search. All are on r²SCAN+rVV10's lattice. HSE06+D3(BJ) (510 eV) gives single points on r²SCAN+rVV10's structures. In the DFT code each final energy had a search for lower electronic states with collinear spins, which doesn't try every magnetic order. There is no spin–orbit, zero-point or thermal term, and no vibrations were calculated. The free atom is in each method's lowest state, which needn't be the real atom's.", "search": "The learned potentials PET-MAD-S v1.6.0 and PET-OMat-S v1.0.0 (with D3) and a third one relaxed 530 random, grown and altered starts, and any that split or came within 4.3 Å of its periodic image was dropped. r²SCAN+rVV10 at 450 eV on a 1×1 k-mesh shifted off Γ began to relax 25 of their low structures, and went on with 8, of which 3 had the full settings. A potential also chose some of the relaxations' steps, but every structure here ends on DFT's own forces (at most 0.06 eV/Å, or 0.08 in the other relaxed methods).", "definitions": "A cluster is heaped if an atom sits on top of others, or stands over 1.2 Å above one and clearly further from the slab, so an upright one counts. Any other is called flat, and can be tilted, puckered or even three-dimensional. Either may be a saddle. One under which a bond of the slab has parted counts apart, as reacted. Reactions, alloying and defects weren't searched for. But for their difference, the energies are of the lower of flat and heaped, and a positive binding is a gain.", "known_errors": "This method missed our own marks against measurements. In r²SCAN+rVV10, dimers' binding on metals had a median error of 47% (0.09 eV; always guessing the measured median gives 34%), too strong in 6 of 14, with the right sign in 10 of 11 changes over 0.1 eV. Lone atoms' binding, nearly all on metals, had a median error of 26% (0.53 eV; always guessing the measured median gives 15%), too strong in 21 of 26, with the right sign in 48 of 62 changes over 0.1 eV. Whether the flat cluster of six is the lower gave the observed wetting in 50 of 59 pairs, and wrongly said 'wets' in 9 and 'does not wet' in 0, while guessing that metals alone are wetted gets 50. No nitride, silica or passivated face was among these. A search of twice the effort from another seed, on 25 random pairs of this sort, ended over 0.1 eV lower for 8 of 129 structures and as much higher for 1 (by at most 1.2 eV, or 11% of that one's binding against free atoms). It found 6 forms that the first hadn't, and missed 3. With a denser mesh (and a metal one layer thicker) or a wider sheet, the binding per atom of 12 clusters of four against free atoms moved by at most 0.09 eV (2%). Heaped less flat moved by at most 0.11 eV (10% of its mean size), but for one case whose new search missed the lowest heap, by 2.0 eV.", "doubts": ["Some of these results are doubtful; see the notes after them."], "energies_eV": {"heaped less flat, for the whole cluster (positive if flat is lower)": {"r²SCAN+rVV10": -0.34, "PBEsol": -0.35, "rev-vdW-DF2": -0.73, "HSE06+D3(BJ)": 0.21}, "binding per atom, against lone adatoms": {"r²SCAN+rVV10": 0.76, "PBEsol": 0.89, "rev-vdW-DF2": 0.95, "HSE06+D3(BJ)": 0.5}, "binding of the last atom, against a lone adatom": {"r²SCAN+rVV10": 1.18, "PBEsol": 0.9, "rev-vdW-DF2": 1.36}, "energy per atom over the bulk metal": {"r²SCAN+rVV10": 2.12, "PBEsol": 2.1, "rev-vdW-DF2": 2.02}, "binding per atom, against free atoms": {"r²SCAN+rVV10": 4.55, "PBEsol": 5.66, "rev-vdW-DF2": 5.14, "HSE06+D3(BJ)": 3.71}, "binding against two clusters, of 4 and 2 atoms": {"r²SCAN+rVV10": 0.42, "PBEsol": 0.07, "rev-vdW-DF2": 0.53, "HSE06+D3(BJ)": 0.25}, "binding against two clusters, of 3 and 3 atoms": {"r²SCAN+rVV10": 0.49, "PBEsol": 0.49, "rev-vdW-DF2": 1.05}}, "agreement_on_the_sign": {"heaped less flat, for the whole cluster (positive if flat is lower)": "the methods disagree", "binding per atom, against lone adatoms": "all 4 methods agree"}, "structures_in_r²SCAN+rVV10": {"surface_cell_ang": [[11.04, 0.0], [0.0, 11.71]], "flat": {"shape": "planar", "raised_atoms": 0, "distances_between_neighbours_ang": [2.41, 2.44, 2.44, 2.44, 2.45, 2.5, 2.54, 2.66], "each_atom's_nearest_in_the_slab_ang": ["O 1.94, O 2.02", "O 1.92", "O 2.01, O 2.08, O 2.20", "O 2.00, O 2.00", "O 1.96, O 1.97", "O 2.15, O 2.16"], "heights_over_the_clean_slab's_highest_atom_but_H_ang": [0.36, 0.0, 0.13, 0.19, 0.31, 0.69], "largest_move_of_a_slab_atom_but_H_ang": 1.01, "bader_charge_e": 3.45, "atoms'_Hirshfeld_moments_muB": [-0.4, 0.4, 0.5, -0.1, 0.9, 2.4], "moment_of_the_cell_muB": 4.0, "highest_filled_and_lowest_empty_level_on_the_mesh_from_the_vacuum_eV": [-5.32, -4.97], "binding_within_the_cluster_lifted_off_and_frozen_eV": 15.78, "binding_of_that_frozen_cluster_to_the_slab_eV": 11.15, "distance_to_its_periodic_image_ang": 6.6, "atoms_from_its_middle_ang": ["Ru -1.24 -2.01 0.08", "Ru 0.08 0.03 -0.28", "Ru -2.35 0.12 -0.15", "Ru -1.01 2.27 -0.09", "Ru 2.30 -1.41 0.03", "Ru 2.21 1.00 0.41"], "nearest_slab_atoms_ang": ["O 0.57 0.35 -2.11", "O 0.64 -2.48 0.00", "O 4.26 -1.35 -0.05", "O 0.95 2.64 -0.18", "O -3.01 2.21 -0.01", "O -2.98 0.38 -2.04", "O -3.24 -1.75 0.02", "O 3.91 2.16 -0.25", "Mo 0.56 2.49 -2.07", "Mo 0.65 -1.77 -2.01", "Mo -2.99 -1.69 -1.89", "O -1.23 2.34 -2.74", "Mo -2.96 2.40 -1.90", "Mo 4.23 -1.36 -1.88", "O 2.47 -1.65 -2.68", "O -1.22 -1.66 -2.65", "O -3.04 -3.56 -2.05", "O 2.47 2.27 -2.54", "O 4.23 0.35 -2.19", "O 0.61 4.26 -2.26"]}, "heaped": {"shape": "three-dimensional", "raised_atoms": 2, "distances_between_neighbours_ang": [2.24, 2.27, 2.27, 2.31, 2.31, 2.4, 2.4, 2.44, 2.44, 3.24, 3.24, 3.29, 3.29], "each_atom's_nearest_in_the_slab_ang": ["O 1.97", "O 2.00, O 2.06", "O 2.00, O 2.06", "O 1.98", "O 3.39", "O 3.39"], "heights_over_the_clean_slab's_highest_atom_but_H_ang": [1.64, 0.38, 0.38, 1.64, 2.82, 2.82], "largest_move_of_a_slab_atom_but_H_ang": 0.53, "bader_charge_e": 2.18, "atoms'_Hirshfeld_moments_muB": [-0.5, -0.1, 0.1, 0.5, -0.9, 0.9], "moment_of_the_cell_muB": 0.0, "highest_filled_and_lowest_empty_level_on_the_mesh_from_the_vacuum_eV": [-4.63, -4.35], "binding_within_the_cluster_lifted_off_and_frozen_eV": 19.1, "binding_of_that_frozen_cluster_to_the_slab_eV": 8.18, "distance_to_its_periodic_image_ang": 8.8, "atoms_from_its_middle_ang": ["Ru 1.14 -1.34 0.03", "Ru 1.12 0.70 -1.23", "Ru -1.12 0.70 -1.23", "Ru -1.14 -1.34 0.03", "Ru 1.14 0.65 1.20", "Ru -1.14 0.64 1.21"], "nearest_slab_atoms_ang": ["O 1.92 -2.27 -1.53", "O -1.92 -2.27 -1.53", "O 1.82 2.54 -1.52", "O -1.83 2.54 -1.52", "O 1.81 0.03 -3.06", "O -1.81 0.03 -3.06", "Mo 1.83 2.10 -3.27", "Mo -1.84 2.10 -3.27", "O 0.00 2.04 -3.84"]}}, "states_in_HSE06+D3(BJ)": {"flat": {"moment_of_the_cell_muB": 4.0, "highest_filled_and_lowest_empty_level_on_the_mesh_from_the_vacuum_eV": [-5.68, -4.67]}, "heaped": {"moment_of_the_cell_muB": 0.0, "highest_filled_and_lowest_empty_level_on_the_mesh_from_the_vacuum_eV": [-4.92, -4.12]}, "clean slab": {"band_edges_from_the_vacuum_on_a_2x2_mesh_through_Gamma_eV": [-9.62, -6.35]}, "D3's_part_of_heaped_less_flat_which_can_jump_with_coordination_eV": 0.81}, "lone_adatom": {"binding_against_the_free_atom_eV": {"r²SCAN+rVV10": 3.79, "PBEsol": 4.77, "rev-vdW-DF2": 4.2, "HSE06+D3(BJ)": 3.22}, "in_r²SCAN+rVV10": {"each_atom's_nearest_in_the_slab_ang": ["O 1.91, O 1.93, O 2.02"], "heights_over_the_clean_slab's_highest_atom_but_H_ang": [-0.03], "largest_move_of_a_slab_atom_but_H_ang": 0.37, "bader_charge_e": 0.99, "atoms'_Hirshfeld_moments_muB": [0.9], "moment_of_the_cell_muB": 0.0, "highest_filled_and_lowest_empty_level_on_the_mesh_from_the_vacuum_eV": [-6.41, -6.05]}}, "free_atom's_unpaired_electrons": {"r²SCAN+rVV10": 4.0, "PBEsol": 4.0, "rev-vdW-DF2": 4.0, "HSE06+D3(BJ)": 4.0}, "bulk_metal_cohesive_energy_eV": {"r²SCAN+rVV10": 6.67, "PBEsol": 7.77, "rev-vdW-DF2": 7.16}, "clean_slab_in_r²SCAN+rVV10": {"band_edges_from_the_vacuum_on_a_2x2_mesh_through_Gamma_eV": [-8.91, -6.58]}, "other_runs": "Those of the lone adatom, the clean slab and the other references are in this pair's record of two atoms, and each smaller cluster's in its own.", "notes_on_the_results": {"doubts": ["Under the flat cluster of 5, a slab atom over 4.5 Å away moved by 0.4 Å, so its energy may include a change of the surface itself.", "An atom of the heaped cluster of 5 lies 0.7 Å below the slab's highest atom but H, and so in the surface or a hollow of it.", "The program questioned the state or energy of the lone adatom in HSE06+D3(BJ) (dispersion_reference_change), the flat cluster in HSE06+D3(BJ) (dispersion_reference_change), the heaped cluster in HSE06+D3(BJ) (dispersion_reference_change, gap_may_close) and the clean slab in HSE06+D3(BJ) (dispersion_reference_change)."]}, "run_times": ["relaxations with a learned potential, and not DFT, 5 runs (78 atoms): 2 to 21 s each on one shared H100.", "search for a cluster's structures on the learned potential PET-MAD-S v1.6.0 (78 atoms): 940 s on 8 vCPUs (Intel Xeon).", "search for a cluster's structures on the learned potential PET-OMat-S v1.0.0 (78 atoms): 1,017 s on 8 vCPUs (AMD EPYC).", "r²SCAN+rVV10 points of a first look at a cluster, in the DFT code, 9 runs (78 atoms): 234 to 1,401 s each on 8 vCPUs (AMD EPYC, AMD EPYC 9755, Intel Xeon).", "r²SCAN+rVV10 points of a first look at a cluster (first steps chosen on PET-MAD-S v1.6.0, corrected to them), in the DFT code, 9 runs (78 atoms): 308 to 944 s each on 8 vCPUs (AMD EPYC, AMD EPYC 9755, Intel Xeon).", "r²SCAN+rVV10 points of a first look at a cluster (first steps chosen on PET-OMat-S v1.0.0, corrected to them), in the DFT code, 7 runs (78 atoms): 463 to 1,103 s each on 8 vCPUs (AMD EPYC, AMD EPYC 9755, Intel Xeon).", "r²SCAN+rVV10 points that relax a cluster (first steps chosen on PET-MAD-S v1.6.0, corrected to them), in the DFT code, 3 runs (78 atoms): 353 to 1,457 s each on 8 vCPUs (AMD EPYC, Intel Xeon).", "r²SCAN+rVV10 points that relax a cluster (first steps chosen on PET-OMat-S v1.0.0, corrected to them), in the DFT code, 3 runs (78 atoms): 551 to 1,137 s each on 8 vCPUs (AMD EPYC, AMD EPYC 9755).", "r²SCAN+rVV10 points that relax a cluster, in the DFT code, 2 runs (78 atoms): 479 to 650 s each on 8 vCPUs (AMD EPYC 9755).", "r²SCAN+rVV10 points that relax a cluster, with the search for lower states (first steps chosen on PET-MAD-S v1.6.0, corrected to them), in the DFT code (78 atoms): 851 s on 16 vCPUs (AMD EPYC).", "r²SCAN+rVV10 points that relax a cluster, with the search for lower states (first steps chosen on PET-OMat-S v1.0.0, corrected to them), in the DFT code (78 atoms): 1,131 s on 16 vCPUs (AMD EPYC).", "r²SCAN+rVV10 points that relax a cluster, with the search for lower states, in the DFT code (78 atoms): 1,625 s on 16 vCPUs (Intel Xeon).", "PBEsol points that relax a cluster, with the search for lower states (first steps chosen on PET-MAD-S v1.6.0, corrected to them), in the DFT code (78 atoms): 1,428 s on 16 vCPUs (Intel Xeon).", "rev-vdW-DF2 points that relax a cluster, with the search for lower states (first steps chosen on PET-MAD-S v1.6.0, corrected to them), in the DFT code (78 atoms): 1,134 s on 16 vCPUs (Intel Xeon).", "HSE06+D3(BJ) single point of a cluster on its slab, with the search for lower states, in the DFT code, 2 runs (78 atoms): 4,653 to 6,466 s each on 32 vCPUs (AMD EPYC, Intel Xeon).", "r²SCAN+rVV10 single points of a cluster lifted off its slab, with the search for lower states, in the DFT code, 2 runs (6 atoms): 492 to 1,411 s each on 8 vCPUs (AMD EPYC, Intel Xeon).", "PBEsol points that relax a cluster, with the search for lower states, in the DFT code (78 atoms): 690 s on 16 vCPUs (AMD EPYC).", "rev-vdW-DF2 points that relax a cluster, with the search for lower states, in the DFT code (78 atoms): 1,061 s on 16 vCPUs (Intel Xeon)."]}